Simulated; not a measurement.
{"property": "nucleation of a metal on a surface: a small cluster, flat against heaped", "metal": "Re", "atoms": 5, "substrate": "monolayer 1T-PtSe₂", "series": ["Re clusters on monolayer 1T-PtSe₂, by the number of atoms", "Clusters of 5 atoms on monolayer 1T-PtSe₂, by the metal", "Clusters of 5 Re atoms, by the substrate"], "slab": "It's one free-standing layer. Its cell has 48 atoms.", "method": "Plane-wave PAW DFT, with a dipole correction, a 2×2 k-mesh and 0.03 eV of Gaussian smearing, from which the energies are extrapolated to none. r²SCAN+rVV10 (cutoff 570 eV) chose the structures. PBEsol (420 eV) and rev-vdW-DF2 (420 eV) relaxed those again wherever they give a value, with no wider search. Each of these has its own lattice constant. In the DFT code each final energy had a search for lower electronic states with collinear spins, which doesn't try every magnetic order. There is no spin–orbit, zero-point or thermal term, and no vibrations were calculated. The free atom is in each method's lowest state, which needn't be the real atom's.", "search": "The learned potentials PET-MAD-S v1.6.0 and PET-OMat-S v1.0.0 (with D3) and a third one relaxed 530 random, grown and altered starts, and any that split or came within 4.3 Å of its periodic image was dropped. r²SCAN+rVV10 at 450 eV on a 1×1 k-mesh shifted off Γ began to relax 25 of their low structures, and went on with 9, of which 5 had the full settings. A potential also chose some of the relaxations' steps, but every structure here ends on DFT's own forces (at most 0.06 eV/Å, or 0.08 in the other relaxed methods).", "definitions": "A cluster is heaped if an atom sits on top of others, or stands over 1.2 Å above one and clearly further from the slab, so an upright one counts. Any other is called flat, and can be tilted, puckered or even three-dimensional. Either may be a saddle. One under which a bond of the slab has parted counts apart, as reacted. Reactions, alloying and defects weren't searched for. But for their difference, the energies are of the lower of flat and heaped, and a positive binding is a gain.", "known_errors": "This method missed our own marks against measurements. In r²SCAN+rVV10, dimers' binding on metals had a median error of 47% (0.09 eV; always guessing the measured median gives 34%), too strong in 6 of 14, with the right sign in 10 of 11 changes over 0.1 eV. Lone atoms' binding, nearly all on metals, had a median error of 26% (0.53 eV; always guessing the measured median gives 15%), too strong in 21 of 26, with the right sign in 48 of 62 changes over 0.1 eV. Whether the flat cluster of six is the lower gave the observed wetting in 50 of 59 pairs, and wrongly said 'wets' in 9 and 'does not wet' in 0, while guessing that metals alone are wetted gets 50. No nitride, silica or passivated face was among these. A search of twice the effort from another seed, on 25 random pairs of this sort, ended over 0.1 eV lower for 8 of 129 structures and as much higher for 1 (by at most 1.2 eV, or 11% of that one's binding against free atoms). It found 6 forms that the first hadn't, and missed 3. With a denser mesh (and a metal one layer thicker) or a wider sheet, the binding per atom of 12 clusters of four against free atoms moved by at most 0.09 eV (2%). Heaped less flat moved by at most 0.11 eV (10% of its mean size), but for one case whose new search missed the lowest heap, by 2.0 eV.", "doubts": ["Some of these results are doubtful; see the notes after them."], "note": "Its flat form's atoms differ in height by 1.1 Å, so that form isn't a level layer.", "energies_eV": {"heaped less flat, for the whole cluster (positive if flat is lower)": {"r²SCAN+rVV10": -1.62, "PBEsol": -1.99, "rev-vdW-DF2": -1.73}, "binding per atom, against lone adatoms": {"r²SCAN+rVV10": 2.38, "PBEsol": 2.53, "rev-vdW-DF2": 2.43}, "energy per atom over the bulk metal": {"r²SCAN+rVV10": 3.39, "PBEsol": 3.25, "rev-vdW-DF2": 3.15}, "binding per atom, against free atoms": {"r²SCAN+rVV10": 4.57, "PBEsol": 5.54, "rev-vdW-DF2": 4.93}, "binding against two clusters, of 3 and 2 atoms": {"r²SCAN+rVV10": 4.6, "PBEsol": 5.02}}, "agreement_on_the_sign": {"heaped less flat, for the whole cluster (positive if flat is lower)": "all 3 methods agree", "binding per atom, against lone adatoms": "all 3 methods agree"}, "reacted_over_the_lowest_intact_in_r²SCAN+rVV10_eV": -6.05, "structures_in_r²SCAN+rVV10": {"surface_cell_ang": [[14.74, 0.0], [7.37, 12.76]], "flat": {"shape": "planar", "raised_atoms": 0, "distances_between_neighbours_ang": [2.26, 2.29, 2.34, 2.36, 2.37], "each_atom's_nearest_in_the_slab_ang": ["Se 2.49", "Se 2.38, Se 2.69, Se 2.70, Pt 2.72", "Se 2.52, Se 2.82", "Se 2.59", "Se 2.47, Se 2.54"], "heights_over_the_clean_slab's_highest_atom_but_H_ang": [1.97, 1.16, 2.0, 2.22, 1.84], "largest_move_of_a_slab_atom_but_H_ang": 0.48, "bader_charge_e": 1.35, "atoms'_Hirshfeld_moments_muB": [0.6, -0.1, -0.9, -1.2, -0.5], "moment_of_the_cell_muB": -3.0, "highest_filled_and_lowest_empty_level_on_the_mesh_from_the_vacuum_eV": [-4.56, -4.46], "binding_within_the_cluster_lifted_off_and_frozen_eV": 14.51, "binding_of_that_frozen_cluster_to_the_slab_eV": 6.73, "distance_to_its_periodic_image_ang": 11.0, "atoms_from_its_middle_ang": ["Re 1.81 0.70 0.13", "Re -0.14 1.78 -0.68", "Re -1.96 0.54 0.16", "Re 1.30 -1.49 0.38", "Re -1.01 -1.54 0.00"], "nearest_slab_atoms_ang": ["Se -0.27 -0.22 -1.95", "Se 3.39 0.26 -1.73", "Se -3.67 0.29 -1.67", "Se -2.05 -2.93 -1.86", "Se 1.72 -2.96 -1.70", "Se 1.62 3.46 -1.85", "Se -1.91 3.47 -1.81", "Pt -0.16 2.48 -3.31"]}, "heaped": {"shape": "three-dimensional", "raised_atoms": 1, "distances_between_neighbours_ang": [2.21, 2.33, 2.33, 2.47, 2.48, 2.68, 2.69, 2.71], "each_atom's_nearest_in_the_slab_ang": ["Se 2.43, Se 2.63, Se 2.64", "Se 3.75", "Se 2.53", "Se 2.43, Se 2.63, Se 2.64", "Se 2.54"], "heights_over_the_clean_slab's_highest_atom_but_H_ang": [1.28, 3.16, 1.91, 1.28, 1.92], "largest_move_of_a_slab_atom_but_H_ang": 0.54, "bader_charge_e": 1.25, "atoms'_Hirshfeld_moments_muB": [-0.1, 0.0, 0.7, 0.1, -0.7], "moment_of_the_cell_muB": 0.0, "work_function_eV": 4.16, "binding_within_the_cluster_lifted_off_and_frozen_eV": 16.1, "binding_of_that_frozen_cluster_to_the_slab_eV": 6.76, "distance_to_its_periodic_image_ang": 11.5, "atoms_from_its_middle_ang": ["Re 0.19 1.68 -0.63", "Re 0.63 0.37 1.25", "Re -0.63 -1.65 0.00", "Re 1.55 -0.67 -0.63", "Re -1.74 0.27 0.01"], "nearest_slab_atoms_ang": ["Se 0.11 0.07 -2.45", "Se -1.62 -2.98 -1.92", "Se -3.39 0.09 -1.91", "Se 1.90 3.20 -1.93", "Se 3.72 0.05 -1.93", "Se 2.00 -2.95 -1.90", "Se -1.55 3.20 -1.90", "Pt 2.06 -1.00 -3.58", "Pt 0.16 2.28 -3.58"]}, "reacted": {"shape": "three-dimensional", "distances_between_neighbours_ang": [2.26, 2.52, 2.52, 2.59, 2.62, 2.64, 2.64], "each_atom's_nearest_in_the_slab_ang": ["Se 2.49, Se 2.58", "Se 2.50, Pt 2.51, Pt 2.53", "Pt 2.52, Se 2.57, Pt 2.69, Pt 2.70", "Se 2.48, Se 2.49, Se 2.52, Pt 2.62", "Se 2.48, Se 2.49, Se 2.50, Se 2.55, Pt 2.64, Pt 2.72"], "heights_over_the_clean_slab's_highest_atom_but_H_ang": [1.47, 0.03, 0.01, 1.09, 0.0], "slab_bonds_parted": {"Pt–Se": 8}, "largest_move_of_a_slab_atom_but_H_ang": 2.52, "bader_charge_e": 3.09, "atoms'_Hirshfeld_moments_muB": [0.1, -0.2, -0.1, -0.1, -0.6], "moment_of_the_cell_muB": -1.0, "highest_filled_and_lowest_empty_level_on_the_mesh_from_the_vacuum_eV": [-4.98, -4.74], "distance_to_its_periodic_image_ang": 10.6, "atoms_from_its_middle_ang": ["Re -1.68 -0.39 0.95", "Re 0.23 -1.53 -0.49", "Re -1.66 1.34 -0.51", "Re 0.57 0.85 0.57", "Re 2.55 -0.27 -0.52"], "nearest_slab_atoms_ang": ["Se 2.74 2.03 0.41", "Se 4.50 -1.80 -0.34", "Se 1.57 -1.20 1.59", "Se -1.27 1.85 1.98", "Pt -1.13 -2.72 -2.23", "Pt -3.05 0.41 -2.40", "Pt 0.40 0.47 -2.02", "Se 2.56 -0.64 -3.05", "Se -2.93 -1.63 -0.94", "Pt 4.63 0.32 -2.03", "Pt -1.15 3.66 -1.75", "Pt 2.53 -2.78 -1.70", "Se -4.61 1.52 -0.76", "Se -2.86 2.71 -3.31"]}}, "lone_adatom": {"binding_against_the_free_atom_eV": {"r²SCAN+rVV10": 2.19, "PBEsol": 3.01, "rev-vdW-DF2": 2.5}, "in_r²SCAN+rVV10": {"each_atom's_nearest_in_the_slab_ang": ["Se 2.35, Se 2.35, Se 2.35"], "heights_over_the_clean_slab's_highest_atom_but_H_ang": [1.21], "largest_move_of_a_slab_atom_but_H_ang": 0.28, "bader_charge_e": 0.5, "atoms'_Hirshfeld_moments_muB": [1.8], "moment_of_the_cell_muB": 3.0, "work_function_eV": 4.83}}, "free_atom's_unpaired_electrons": {"r²SCAN+rVV10": 5.0, "PBEsol": 5.0, "rev-vdW-DF2": 5.0, "HSE06+D3(BJ)": 5.0}, "bulk_metal_cohesive_energy_eV": {"r²SCAN+rVV10": 7.96, "PBEsol": 8.79, "rev-vdW-DF2": 8.08}, "clean_slab_in_r²SCAN+rVV10": {"band_edges_from_the_vacuum_on_a_3x3_mesh_through_Gamma_eV": [-5.95, -4.36]}, "other_runs": "Those of the lone adatom, the clean slab and the other references are in this pair's record of two atoms, and each smaller cluster's in its own.", "notes_on_the_results": {"doubts": ["With 4 Re, a heaped structure that was about 0.9 eV lower on the rough settings didn't keep that form as it was relaxed further. So the heaped one that is left lies high, and the energies that would rest on it are left out.", "With 1, 2, 3, 4 and 5 Re a reacted structure lies lower in r²SCAN+rVV10, so the intact ones that the energies use are only metastable.", "The program questioned the state or energy of the flat cluster of 4 in HSE06+D3(BJ) (changed_filling, small_band_overlap)."]}, "run_times": ["relaxations with a learned potential, and not DFT, 5 runs (53 atoms): 1 to 23 s each on one shared H100.", "search for a cluster's structures on the learned potential PET-MAD-S v1.6.0 (53 atoms): 532 s on 8 vCPUs (AMD EPYC).", "search for a cluster's structures on the learned potential PET-OMat-S v1.0.0 (53 atoms): 343 s on 8 vCPUs (AMD EPYC).", "r²SCAN+rVV10 points of a first look at a cluster, in the DFT code, 11 runs (53 atoms): 17 to 25 s each on one H100.", "r²SCAN+rVV10 points of a first look at a cluster (first steps chosen on PET-MAD-S v1.6.0, corrected to them), in the DFT code, 7 runs (53 atoms): 26 to 42 s each on one H100.", "r²SCAN+rVV10 points of a first look at a cluster (first steps chosen on PET-OMat-S v1.0.0, corrected to them), in the DFT code, 7 runs (53 atoms): 27 to 31 s each on one H100.", "r²SCAN+rVV10 points that relax a cluster (first steps chosen on PET-OMat-S v1.0.0, corrected to them), in the DFT code, 2 runs (53 atoms): 18 to 61 s each on one H100.", "r²SCAN+rVV10 points that relax a cluster, in the DFT code, 5 runs (53 atoms): 17 to 35 s each on one H100.", "r²SCAN+rVV10 points that relax a cluster (first steps chosen on PET-MAD-S v1.6.0, corrected to them), in the DFT code, 2 runs (53 atoms): 27 to 63 s each on one H100.", "r²SCAN+rVV10 points that relax a cluster, with the search for lower states (first steps chosen on PET-OMat-S v1.0.0, corrected to them), in the DFT code (53 atoms): 64 s on one H100.", "r²SCAN+rVV10 points that relax a cluster, with the search for lower states, in the DFT code, 3 runs (53 atoms): 62 to 88 s each on one H100.", "r²SCAN+rVV10 points that relax a cluster, with the search for lower states (first steps chosen on PET-MAD-S v1.6.0, corrected to them), in the DFT code (53 atoms): 72 s on one H100.", "PBEsol points that relax a cluster, with the search for lower states (first steps chosen on PET-OMat-S v1.0.0, corrected to them), in the DFT code (53 atoms): 32 s on one H100.", "rev-vdW-DF2 points that relax a cluster, with the search for lower states (first steps chosen on PET-OMat-S v1.0.0, corrected to them), in the DFT code (53 atoms): 33 s on one H100.", "r²SCAN+rVV10 single points of a cluster lifted off its slab, with the search for lower states, in the DFT code, 2 runs (5 atoms): 32 to 41 s each on one H100.", "PBEsol points that relax a cluster, with the search for lower states (first steps chosen on PET-MAD-S v1.6.0, corrected to them), in the DFT code (53 atoms): 36 s on one H100.", "rev-vdW-DF2 points that relax a cluster, with the search for lower states (first steps chosen on PET-MAD-S v1.6.0, corrected to them), in the DFT code (53 atoms): 37 s on one H100."]}